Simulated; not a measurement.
{"formula": "Y6Pd13Al4", "space_group": "Im-3m", "property": "Bader charges", "method": {"name": "r²SCAN, with Bader's analysis of the density", "program": "our DFT code", "known_error": "In our tests on over 100 crystals, our DFT code's and VASP's mean charges of an element differed by 0.01 e in the median, and by about 0.3 e at most, in perchlorates, where our DFT code's match a calculation with all the electrons."}, "notes": ["Sites are numbered by element in the order of the structure's list, and are given only where an element's atoms differ by 0.05 e or more.", "A Bader charge is not an oxidation state: in a salt it's usually smaller, and in an alloy it also counts how the atoms share the space.", "Our own script averages the atoms' charges, and gives any maximum of the density on a bond between two like atoms of a non-metal or metalloid to those atoms.", "Electrons between the atoms, as in an electride, count as an atom's unless the density has a maximum there."], "structure": {"cell": {"a": 9.478}, "sites": [["Y", "12e", 0.3007, 0, 0], ["Pd", "2a", 0, 0, 0], ["Pd", "24h", 0, 0.3241, 0.3241], ["Al", "8c", 0.25, 0.25, 0.25]], "relaxed_in": "r²SCAN", "starting_structure": "a guess, made by putting other elements into another crystal's structure, and relaxing or resizing it with learned potentials"}, "values": {"mean_charges_e": {"Y": 1.75, "Pd": -1.26, "Al": 1.49}, "charges_of_unlike_sites_e": {"Pd1": -2.01, "Pd2": -1.2}, "mean_basin_volumes_Å3": {"Y": 15.2, "Pd": 22.7, "Al": 10.0}}, "ground_state": {"method": "r²SCAN", "program": "our DFT code", "energy_above_hull_meV_per_atom": 0, "magnetic_order": "none"}, "run_times": {"this_property": ["Our DFT code, r²SCAN single point with Bader charges (23 atoms, 6×6×6 k-mesh): 57 s on 4 vCPUs (Intel Xeon)."]}}